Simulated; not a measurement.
{"material": "Pbam PbZrO₃(001) on I-42d CuAlTe₂(001)", "family": "junctions of semiconductors and insulators", "design": {"substrate": "CuAlTe2", "film": "PbZrO3", "fit": 1}, "method": "One abrupt interface between two stoichiometric slabs in vacuum, at 0 K, with the film strained to the substrate. Indices are on the axes of each space group's standard setting. Each crystal was relaxed beforehand in r²SCAN+rVV10 in VASP. The learned potential PET-MAD ranked its faces and endings, and with D3 chose the arrangement, and but for magnetic metals and some other magnets set the film's thinning and inner displacements and each slab's far face, which DFT holds as they are. r²SCAN+rVV10 in our DFT code (PAW, 480 eV, dipole correction) relaxed up to 6 Å on each side of the interface, and the same atoms of each slab alone, for up to three pairs of endings. The values are those of the pair with the highest work of separation less the cost of its two cuts, which is the potential's less what the bare slabs gain in DFT. Band edges are those of the unstrained bulk crystals in HSE06, plus any spin–orbit shift from r²SCAN in VASP, lined up by the atoms' potentials in each slab's middle, and followed to the interface along any field there.", "check_against_measurements": {"summary": "The valence offsets were compared with published measurements on 103 pairs, whatever face was measured, and the conduction offsets on 40, many of them derived from measured gaps. They were 0.91 and 0.93 eV off (root mean square). Half of the valence offsets were within 0.38 eV, but 19 missed by over 1 eV, and the worst by 3.9 eV. Sorted afterwards, those with a face that is said to be made neutral by a partly filled plane, or with a warning of a field, did no better than predicting no change, and those with a gap of over 6 eV were about 1.2 eV off. The work and the dipole are unchecked. About a fifth of the library was added after this comparison: most of its magnets, ordered alloys and semimetals, every crystal of over 24 atoms, and those with Pr, Nd or a noble gas.", "properties": {"valence offset": {"bar": "missed, with a mean error in a change of 0.92 eV, against a bar of 0.35 and 1.76 for predicting no change", "least_change_taken_as_resolved": "0.95 eV"}, "conduction offset": {"bar": "missed, with a mean error in a change of 0.70 eV, against a bar of 0.35 and 1.42 for predicting no change", "least_change_taken_as_resolved": "0.95 eV"}}}, "known_limit": "Our DFT code often warns that a k-mesh, which is shifted off Γ, lacks the crystal's symmetry. For 107 bulk crystals with that warning, the HSE06 gaps were within 0.1 eV of VASP's. Its effect on the slabs is untested.", "warnings": ["Only those faces of PbZrO₃ that have small cells were tried, so it may have one of lower energy.", "Nothing tests how far the two crystals would react in time, or whether this interface could be grown. Other faces, endings or oxygen contents can give very different values."], "caution": "Some of these results are doubtful; see the notes after them.", "substrate": {"formula": "CuAlTe2", "space_group": "I-42d", "lattice_lengths_A": [6.017, 6.017, 11.96], "face": "(001)", "cells_in_the_ending": 1, "outer_planes_before_relaxing": "Te, CuAl at 1.5 Å, Te₂ at 3.0 Å (the cut goes through a plane of Te₂, and leaves it partly filled, with Te)", "on_the_relaxed_bare_face": "each element's outermost atom lies at a depth of 0.0 Å for Te, 2.0 Å for Cu and 2.1 Å for Al", "hse06_gap_eV": 2.11, "r2scan_rvv10_gap_without_spin_orbit_coupling_eV": 1.69, "spin_orbit_coupling_included": true, "bare_ionisation_energy_eV": 5.92, "bare_electron_affinity_eV": 3.81}, "film": {"formula": "PbZrO3", "space_group": "Pbam", "lattice_lengths_A": [5.88, 11.804, 8.193], "face": "(001)", "cells_in_the_ending": 1, "outer_planes_before_relaxing": "O₄, Zr₄O₄ at 0.5 Å, Pb₄O₄ at 2.4 Å", "on_the_relaxed_bare_face": "each element's outermost atom lies at a depth of 0.0 Å for O, 0.4 Å for Zr and 2.1 Å for Pb", "note": "The lattice lengths are the unstrained crystal's, and the bare levels the strained film's.", "hse06_gap_eV": 3.53, "r2scan_rvv10_gap_without_spin_orbit_coupling_eV": 3.12, "spin_orbit_coupling_included": true, "bare_ionisation_energy_eV": 5.71, "bare_electron_affinity_eV": 2.17}, "fit": "1 cell of PbZrO₃(001) on 2 of CuAlTe₂(001), with [100] along [100], in 72.4 Å² and 176 atoms; the film is strained by +2.3% and +1.9% in the plane and −1.2% along its normal", "values": {"valence_offset_eV": -0.12, "conduction_offset_eV": 1.3, "work_of_separation_J_per_m2": 0.36, "shortest_distance_across_A": 2.76, "interface_dipole_eV": -0.34, "alignment": "between types I and II, as the two valence edges are nearly level"}, "standard_errors": {"work_of_separation_J_per_m2": 0.01, "valence_offset_eV": 0.01, "conduction_offset_eV": 0.01, "interface_dipole_eV": 0.06}, "definitions": {"valence_offset_eV": "The film's valence edge less the substrate's.", "conduction_offset_eV": "The film's conduction edge less the substrate's.", "work_of_separation_J_per_m2": "The energy to part the interface into two relaxed slabs, with the film still strained.", "shortest_distance_across_A": "The shortest distance between an atom of the substrate and one of the film.", "interface_dipole_eV": "How far joining raises the film's levels against the substrate's, from where a common vacuum level puts them.", "standard_errors": "Rough allowances for tied endings, a field in a slab, charge in r²SCAN's bands or a semimetal's gap on the k-mesh. They aren't statistical, and leave out the method's own error."}, "search": ["the learned potential PET-MAD, with D3's dispersion, relaxed 30 placings of 3 pairs of endings, and has a work of separation of 0.41 J/m² for this one", "CuAlTe₂ ends, before relaxing and in one cell of its face, in Te, CuAl at 1.5 Å, Te₂ at 3.0 Å (the cut goes through a plane of Te₂, and leaves it partly filled, with Te)", "PbZrO₃ ends, before relaxing and in one cell of its face, in O₄, Zr₄O₄ at 0.5 Å, Pb₄O₄ at 2.4 Å"], "other_endings": ["in the same DFT with PbZrO₃ ending in Zr₄O₄, O₄ at 0.5 Å, Pb₄O₄ at 2.3 Å, which ranks 0.01 J/m² behind: valence offset −0.11 eV, conduction offset +1.32 eV, dipole −0.22 eV and work of separation 0.35 J/m², with a bare ionisation energy of 5.81 eV for PbZrO₃ and O–Te nearest across (its joined cell's furthest atom, of Cu, moved 0.91 Å)", "in the same DFT with PbZrO₃ ending in Pb₄O₄, Zr₄O₄ at 1.9 Å, O₄ at 2.3 Å, which ranks 0.13 J/m² behind: valence offset +0.04 eV, conduction offset +1.46 eV, dipole −0.36 eV and work of separation 0.23 J/m², with a bare ionisation energy of 5.52 eV for PbZrO₃ and O–Te nearest across (its joined cell's furthest atom, of Cu, moved 0.87 Å)", "another pair of endings ties with the first, in this ranking or in the potential's alone, so its values could have come first"], "bonding": "shortest distance across 2.76 Å (O–Te, the film's atom first); contacts within 1.17 times their covalent radii and 0.7 Å of both atoms' shortest: Zr–Te 5.5 per nm² at 3.28–3.45 Å", "structure": {"cell_A": [[6.017, 0.0, 0.0], [0.0, 12.035, 0.0], [0.0, 0.0, 60.48]], "symbols": "Te Cu Al Te Te Cu Al Te Te Cu Al Te Te Cu Al Te Te Cu Al Te Te Cu Al Te Te Cu Al Te Te Cu Al Te Te Cu Al Te Te Cu Al Te Te Cu Al Te Te Cu Al Te Te Cu Al Te Te Cu Al Te Pb Pb Pb Pb O O O O O O O O Zr Zr Zr Zr O O O O Pb Pb Pb Pb O O O O O O O O Zr Zr Zr Zr O O O O Pb Pb Pb Pb O O O O O O O O Zr Zr Zr Zr O O O O Pb Pb Pb Pb O O O O O O O O Zr Zr Zr Zr O O O O Pb Pb Pb Pb O O O O O O O O Zr Zr Zr Zr O O O O Pb Pb Pb Pb O O O O O O O O Zr Zr Zr Zr O O O O", "substrate_atoms": 56, "positions_from_the_learned_potential_A": [[4.41, 4.87, 7.1], [3.63, 3.64, 9.1], [5.47, 11.59, 9.2], [1.52, 4.51, 10.42], [4.42, 1.6, 10.46], [2.99, 12.03, 11.92], [0.03, 3.0, 11.97], [4.51, 4.57, 13.45], [1.5, 1.45, 13.45], [0.0, 0.0, 14.95], [3.01, 3.01, 14.95], [4.57, 1.5, 16.44], [1.45, 4.51, 16.44], [0.0, 3.01, 17.94], [3.01, 0.0, 17.94], [1.5, 1.56, 19.43], [4.51, 4.46, 19.43], [3.01, 3.01, 20.93], [0.0, 0.0, 20.93], [1.56, 4.51, 22.42], [4.46, 1.5, 22.42], [3.01, 12.03, 23.96], [6.01, 2.98, 23.88], [4.66, 4.64, 25.41], [1.53, 1.53, 25.44], [0.71, 11.46, 26.72], [2.56, 3.64, 26.59], [1.88, 4.65, 28.77], [4.41, 10.89, 7.1], [3.63, 9.66, 9.1], [5.47, 5.57, 9.2], [1.52, 10.53, 10.42], [4.42, 7.62, 10.46], [2.99, 6.02, 11.92], [0.03, 9.02, 11.97], [4.51, 10.58, 13.45], [1.5, 7.47, 13.45], [0.0, 6.02, 14.95], [3.01, 9.03, 14.95], [4.57, 7.52, 16.44], [1.45, 10.53, 16.44], [0.0, 9.03, 17.94], [3.01, 6.02, 17.94], [1.5, 7.58, 19.43], [4.51, 10.48, 19.43], [3.01, 9.03, 20.93], [0.0, 6.02, 20.93], [1.56, 10.53, 22.42], [4.46, 7.52, 22.42], [3.0, 6.02, 23.96], [6.01, 9.0, 23.88], [4.66, 10.65, 25.42], [1.53, 7.55, 25.44], [0.7, 5.44, 26.72], [2.56, 9.65, 26.58], [1.89, 10.66, 28.77], [0.36, 5.68, 53.34], [4.31, 9.28, 53.34], [3.37, 3.26, 53.34], [1.3, 11.69, 53.34], [0.57, 9.49, 53.38], [4.11, 5.47, 53.38], [3.57, 11.49, 53.38], [1.1, 3.47, 53.38], [5.34, 7.48, 51.69], [2.33, 1.46, 51.69], [5.34, 1.47, 51.58], [2.33, 7.47, 51.57], [3.89, 0.06, 51.44], [0.78, 2.87, 51.44], [3.79, 6.07, 51.44], [0.88, 8.89, 51.44], [4.98, 10.28, 51.24], [5.72, 4.68, 51.24], [2.71, 4.26, 51.24], [1.97, 10.69, 51.24], [0.49, 5.85, 49.35], [4.17, 9.12, 49.35], [3.51, 3.09, 49.35], [1.17, 11.87, 49.35], [0.52, 8.75, 49.37], [4.16, 6.2, 49.37], [3.53, 0.18, 49.37], [1.15, 2.74, 49.37], [5.51, 4.58, 47.59], [5.18, 10.38, 47.59], [2.17, 10.59, 47.59], [2.5, 4.36, 47.59], [0.74, 2.95, 47.34], [3.93, 12.01, 47.34], [0.92, 8.97, 47.34], [3.75, 5.99, 47.34], [5.34, 1.46, 47.17], [2.33, 7.47, 47.17], [5.34, 7.48, 46.98], [2.34, 1.46, 46.98], [0.47, 6.01, 45.32], [4.2, 8.96, 45.32], [3.48, 2.93, 45.32], [1.2, 12.02, 45.32], [0.65, 9.34, 45.32], [4.02, 5.62, 45.32], [3.66, 11.64, 45.32], [1.01, 3.32, 45.32], [5.34, 7.48, 43.66], [2.34, 1.46, 43.66], [5.34, 1.46, 43.47], [2.33, 7.48, 43.46], [3.93, 12.01, 43.3], [0.74, 2.95, 43.3], [3.75, 5.99, 43.3], [0.92, 8.96, 43.3], [5.18, 10.38, 43.05], [5.51, 4.58, 43.05], [2.51, 4.36, 43.05], [2.17, 10.6, 43.05], [0.52, 5.88, 41.27], [4.16, 9.08, 41.27], [3.53, 3.07, 41.27], [1.15, 11.89, 41.27], [0.52, 8.66, 41.27], [4.15, 6.3, 41.27], [3.53, 0.28, 41.27], [1.14, 2.64, 41.27], [5.51, 4.58, 39.5], [5.18, 10.38, 39.5], [2.17, 10.59, 39.5], [2.5, 4.36, 39.5], [0.74, 2.95, 39.25], [3.93, 12.01, 39.25], [0.92, 8.97, 39.25], [3.75, 5.99, 39.25], [5.34, 1.46, 39.08], [2.33, 7.47, 39.08], [5.34, 7.48, 38.89], [2.34, 1.46, 38.89], [0.47, 6.01, 37.23], [4.2, 8.96, 37.23], [3.48, 2.93, 37.23], [1.2, 12.02, 37.23], [0.65, 9.34, 37.23], [4.02, 5.62, 37.23], [3.66, 11.64, 37.23], [1.01, 3.32, 37.23], [5.34, 7.48, 35.57], [2.34, 1.46, 35.57], [5.34, 1.46, 35.49], [2.33, 7.47, 35.45], [3.93, 12.01, 35.21], [0.73, 2.93, 35.21], [3.76, 6.01, 35.21], [0.9, 8.95, 35.2], [5.22, 10.42, 34.95], [5.47, 4.54, 34.95], [2.47, 4.4, 34.91], [2.21, 10.56, 34.91], [0.69, 5.71, 33.05], [3.93, 9.23, 33.01], [3.65, 3.19, 33.06], [0.94, 11.72, 33.05], [0.67, 8.67, 33.16], [4.03, 6.31, 33.17], [3.78, 0.29, 33.17], [0.93, 2.65, 33.17], [5.38, 4.46, 31.47], [5.29, 10.47, 31.46], [2.32, 10.49, 31.61], [2.38, 4.49, 31.6], [0.78, 2.81, 31.22], [3.85, 0.1, 31.24], [0.8, 8.81, 31.22], [3.84, 6.1, 31.25], [5.36, 1.43, 30.92], [2.36, 7.49, 31.07], [5.37, 7.44, 30.87], [2.34, 1.47, 30.99]], "relaxed_positions_A": [[4.41, 4.87, 7.1], [3.63, 3.64, 9.1], [5.47, 11.59, 9.2], [1.52, 4.51, 10.42], [4.42, 1.6, 10.46], [2.99, 12.03, 11.92], [0.03, 3.0, 11.97], [4.51, 4.57, 13.45], [1.5, 1.45, 13.45], [0.0, 0.0, 14.95], [3.01, 3.01, 14.95], [4.57, 1.5, 16.44], [1.45, 4.51, 16.44], [0.0, 3.01, 17.94], [3.01, 0.0, 17.94], [1.5, 1.56, 19.43], [4.51, 4.46, 19.43], [3.01, 3.01, 20.93], [0.0, 0.0, 20.93], [1.56, 4.51, 22.42], [4.46, 1.5, 22.42], [3.03, 12.03, 23.94], [6.03, 2.97, 23.91], [4.63, 4.61, 25.41], [1.54, 1.49, 25.45], [0.66, 11.43, 26.72], [2.54, 3.6, 26.66], [1.89, 4.69, 28.8], [4.41, 10.89, 7.1], [3.63, 9.66, 9.1], [5.47, 5.57, 9.2], [1.52, 10.53, 10.42], [4.42, 7.62, 10.46], [2.99, 6.02, 11.92], [0.03, 9.02, 11.97], [4.51, 10.58, 13.45], [1.5, 7.47, 13.45], [0.0, 6.02, 14.95], [3.01, 9.03, 14.95], [4.57, 7.52, 16.44], [1.45, 10.53, 16.44], [0.0, 9.03, 17.94], [3.01, 6.02, 17.94], [1.5, 7.58, 19.43], [4.51, 10.48, 19.43], [3.01, 9.03, 20.93], [0.0, 6.02, 20.93], [1.56, 10.53, 22.42], [4.46, 7.52, 22.42], [3.03, 6.02, 23.94], [6.03, 8.99, 23.91], [4.63, 10.62, 25.41], [1.54, 7.5, 25.45], [0.66, 5.41, 26.74], [2.53, 9.62, 26.66], [1.87, 10.72, 28.8], [0.34, 5.68, 53.33], [4.29, 9.28, 53.33], [3.35, 3.26, 53.33], [1.29, 11.69, 53.34], [0.55, 9.48, 53.37], [4.09, 5.47, 53.37], [3.55, 11.49, 53.37], [1.08, 3.46, 53.37], [5.32, 7.48, 51.69], [2.31, 1.45, 51.69], [5.32, 1.46, 51.57], [2.31, 7.47, 51.57], [3.87, 0.05, 51.43], [0.76, 2.87, 51.43], [3.77, 6.07, 51.43], [0.86, 8.88, 51.43], [4.96, 10.28, 51.23], [5.7, 4.67, 51.23], [2.69, 4.26, 51.23], [1.95, 10.69, 51.23], [0.48, 5.85, 49.34], [4.15, 9.11, 49.35], [3.49, 3.09, 49.34], [1.15, 11.86, 49.35], [0.5, 8.75, 49.36], [4.14, 6.2, 49.36], [3.51, 0.18, 49.36], [1.13, 2.73, 49.36], [5.49, 4.57, 47.58], [5.16, 10.38, 47.58], [2.15, 10.59, 47.58], [2.49, 4.36, 47.58], [0.72, 2.95, 47.33], [3.91, 12.01, 47.33], [0.9, 8.96, 47.33], [3.73, 5.99, 47.33], [5.32, 1.46, 47.16], [2.31, 7.47, 47.16], [5.32, 7.48, 46.97], [2.32, 1.46, 46.97], [0.45, 6.01, 45.31], [4.19, 8.95, 45.31], [3.46, 2.93, 45.31], [1.18, 12.02, 45.31], [0.63, 9.33, 45.31], [4.0, 5.61, 45.31], [3.64, 11.63, 45.31], [1.0, 3.32, 45.31], [5.32, 7.48, 43.65], [2.32, 1.46, 43.65], [5.33, 1.46, 43.46], [2.31, 7.47, 43.45], [3.91, 12.01, 43.29], [0.72, 2.95, 43.29], [3.73, 5.99, 43.29], [0.9, 8.96, 43.29], [5.16, 10.38, 43.04], [5.49, 4.57, 43.04], [2.49, 4.36, 43.04], [2.15, 10.59, 43.04], [0.5, 5.87, 41.26], [4.14, 9.08, 41.26], [3.51, 3.06, 41.26], [1.13, 11.89, 41.26], [0.51, 8.66, 41.26], [4.13, 6.29, 41.26], [3.52, 0.27, 41.26], [1.12, 2.64, 41.26], [5.49, 4.57, 39.49], [5.16, 10.38, 39.49], [2.15, 10.59, 39.49], [2.49, 4.36, 39.49], [0.72, 2.95, 39.24], [3.91, 12.01, 39.24], [0.9, 8.96, 39.24], [3.73, 5.99, 39.24], [5.32, 1.46, 39.07], [2.31, 7.47, 39.07], [5.32, 7.48, 38.88], [2.32, 1.46, 38.88], [0.45, 6.01, 37.22], [4.19, 8.95, 37.22], [3.46, 2.93, 37.22], [1.18, 12.02, 37.22], [0.63, 9.33, 37.22], [4.0, 5.61, 37.22], [3.64, 11.63, 37.22], [1.0, 3.32, 37.22], [5.32, 7.48, 35.56], [2.32, 1.46, 35.56], [5.33, 1.46, 35.44], [2.31, 7.47, 35.42], [3.91, 12.02, 35.21], [0.72, 2.93, 35.22], [3.74, 6.0, 35.21], [0.89, 8.94, 35.21], [5.2, 10.41, 34.91], [5.46, 4.54, 34.92], [2.45, 4.4, 34.89], [2.18, 10.56, 34.89], [0.66, 5.7, 33.08], [3.99, 9.22, 33.05], [3.61, 3.18, 33.06], [0.97, 11.73, 33.07], [0.6, 8.65, 33.16], [4.05, 6.33, 33.17], [3.67, 0.29, 33.17], [0.97, 2.66, 33.16], [5.39, 4.48, 31.45], [5.24, 10.48, 31.45], [2.25, 10.49, 31.52], [2.4, 4.48, 31.52], [0.77, 2.8, 31.23], [3.84, 0.09, 31.25], [0.8, 8.8, 31.23], [3.85, 6.11, 31.26], [5.33, 1.44, 30.93], [2.33, 7.48, 31.04], [5.34, 7.46, 30.82], [2.32, 1.47, 30.94]], "largest_force_eV_per_A": 0.056}, "notes_on_the_results": {"warnings": ["CuAlTe₂'s bare levels, and so the dipole, are those of its partly filled plane, and may be far from a real surface's. So may the line-up, where the crystals hardly bond."]}, "run_times": ["structure search with the learned potential PET-MAD and D3 (176 atoms): 467 s on 16 vCPUs (Intel Xeon).", "r²SCAN+rVV10 potentials and edges of a bulk crystal in our DFT code, 2 runs (8 to 40 atoms): 8 to 16 s each on 16 vCPUs (AMD EPYC, Intel Xeon).", "HSE06 band edges of a bulk crystal in our DFT code (8 atoms): 17 s on 16 vCPUs (AMD EPYC).", "HSE06 band edges of a bulk crystal in our DFT code (40 atoms): 50 s on 60 vCPUs (AMD EPYC).", "r²SCAN+rVV10 relaxation of a slab in our DFT code, 7 runs (56 to 176 atoms): 93 to 1,916 s each on 16 vCPUs (AMD EPYC, Intel Xeon).", "r²SCAN+rVV10 single point of a slab in our DFT code, 7 runs (56 to 176 atoms): 34 to 589 s each on 16 vCPUs (AMD EPYC, Intel Xeon)."]}